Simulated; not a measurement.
{"formula": "Ba3V2S7", "space_group": "P6_3", "property": "phonon spectrum", "method": {"name": "harmonic phonons by finite displacements in r²SCAN+rVV10", "program": "The DFT code for the forces and phonopy 4.13 for the dynamical matrices, with our own scripts for the force constants, their interpolation and the sums", "known_error": "In our tests of r²SCAN on magnetic insulators, mostly with a U, the highest optical frequency at Γ, without any longitudinal shift, was typically 1% from the measured one and at worst 35% (17 crystals), and the entropy, which lacks the spins' part, up to 22% too low (4). Those tests had phonopy's usual interpolation, and not this one, which hasn't been tested against measurement. It's least sure for the softest sound waves, which it can make too stiff or too soft, and so for the displacements, above all in layers, chains or molecules."}, "notes": ["The force constants are from frozen waves at 8 distinct wavevectors, on a superlattice that is at least 11 Å across.", "Its magnetic state has less symmetry than its space group, as has any distortion that comes with it, which can split modes, and where it makes two kinds of one named point, the softer is listed.", "The LO–TO splitting is from Born charges and ε∞ found by perturbation theory with PBEsol+U, on the crystal as relaxed in PBEsol+U, with a U of 2.4 eV on V, so the longitudinal modes and the highest frequency are less sure than the rest.", "The optical frequencies at Γ are without the shift of the longitudinal modes.", "The sums over the modes are given whether or not the crystal survives to each temperature, and leave out anharmonicity, thermal expansion and the spins' part.", "An instability between the calculated wavevectors could be missed, as could a weak one to a uniform strain.", "The Debye temperature is that of a Debye spectrum with the same mean frequency, and can lie far from the usual one, which rests on the sound waves.", "The remaining notes are on the crystal's structure and ground state.", "r²SCAN+rVV10 can choose the wrong magnetic order, or give one to a crystal that really has none."], "caution": "The crystal's structure or ground state is in some doubt; see the notes after the results.", "structure": {"cell": {"a": 11.106, "c": 5.941}, "sites": [["Ba", "6c", 0.1264, 0.3655, 0], ["V", "2a", 0, 0, 0.239], ["V", "2b", "1/3", "2/3", 0.5666], ["S", "2b", "1/3", "2/3", 0.209], ["S", "6c", 0.0685, 0.2021, 0.4884], ["S", "6c", 0.1262, 0.5967, 0.6871]], "relaxed_in": "r²SCAN+rVV10", "starting_structure": "a guess, made by putting other elements into another crystal's structure, and relaxing or resizing it with learned potentials"}, "values": {"has_imaginary_modes": false, "highest_frequency_cm-1": 517, "optical_frequencies_at_gamma_cm-1": [46, 53, 54, 54, 57, 58, 65, 66, 71, 74, 77, 78, 85, 90, 100, 100, 113, 115, 118, 119, 119, 126, 132, 134, 136, 138, 146, 147, 148, 149, 152, 172, 175, 177, 189, 189, 190, 190, 197, 201, 208, 210, 212, 212, 214, 215, 221, 224, 225, 227, 234, 237, 246, 247, 248, 250, 266, 283, 298, 306, 310, 418, 419, 475, 475, 493, 494, 496, 500], "highest_longitudinal_frequency_at_gamma_cm-1": 511, "frequencies_at_zone_boundary_cm-1": {"M": [25, 27, 38, 38, 49, 50, 55, 60, 60, 64, 67, 70, 75, 77, 80, 83, 87, 90, 99, 105, 117, 118, 122, 122, 124, 136, 139, 140, 142, 149, 149, 151, 152, 154, 172, 175, 178, 189, 190, 190, 190, 197, 201, 208, 209, 212, 212, 216, 218, 222, 222, 225, 227, 234, 237, 247, 248, 248, 250, 269, 283, 298, 306, 320, 418, 418, 475, 487, 494, 497, 498, 499], "A": [31, 31, 41, 41, 59, 59, 63, 63, 67, 67, 72, 72, 87, 87, 90, 90, 94, 94, 105, 105, 110, 110, 122, 122, 127, 127, 129, 129, 135, 135, 142, 142, 151, 151, 176, 176, 194, 194, 196, 196, 200, 200, 201, 201, 208, 208, 211, 211, 215, 215, 221, 221, 244, 244, 259, 259, 264, 264, 266, 266, 268, 268, 282, 282, 419, 419, 486, 486, 487, 487, 517, 517], "L": [35, 35, 42, 42, 54, 54, 62, 62, 69, 69, 74, 74, 81, 81, 89, 89, 97, 97, 107, 107, 109, 109, 122, 122, 128, 128, 130, 130, 137, 137, 139, 139, 152, 152, 176, 176, 195, 195, 197, 197, 198, 198, 204, 204, 206, 206, 211, 211, 213, 213, 221, 221, 244, 244, 259, 259, 264, 264, 267, 267, 268, 268, 280, 280, 419, 419, 486, 486, 487, 487, 516, 516]}, "dispersion_cm-1": {"(ζ, 0, 0)": {"ζ = 0": [0, 0, 0, 46, 54, 54, 54, 57, 58, 65, 66, 71, 74, 77, 78, 85, 90, 100, 100, 114, 116, 119, 119, 119, 126, 134, 136, 138, 143, 146, 148, 149, 152, 162, 172, 175, 177, 189, 189, 190, 191, 197, 201, 208, 210, 212, 214, 214, 215, 221, 224, 225, 227, 234, 237, 246, 247, 248, 250, 266, 283, 298, 306, 322, 418, 419, 475, 491, 493, 494, 496, 500], "ζ = 1/4*": [15, 19, 32, 39, 50, 53, 55, 56, 61, 63, 67, 68, 73, 78, 80, 86, 89, 97, 99, 109, 115, 116, 119, 122, 125, 136, 137, 138, 143, 147, 148, 150, 152, 159, 172, 175, 177, 189, 189, 190, 190, 197, 201, 208, 210, 212, 213, 215, 217, 222, 223, 225, 227, 234, 237, 247, 247, 248, 250, 267, 283, 298, 306, 321, 418, 419, 475, 489, 494, 496, 497, 499], "ζ = 1/2": [25, 27, 38, 38, 49, 50, 55, 60, 60, 64, 67, 70, 75, 77, 80, 83, 87, 90, 99, 105, 117, 118, 122, 122, 124, 136, 139, 140, 142, 149, 149, 151, 152, 154, 172, 175, 178, 189, 190, 190, 190, 197, 201, 208, 209, 212, 212, 216, 218, 222, 222, 225, 227, 234, 237, 247, 248, 248, 250, 269, 283, 298, 306, 320, 418, 418, 475, 487, 494, 497, 498, 499]}, "(ζ, ζ, 0)": {"ζ = 0": [0, 0, 0, 46, 53, 54, 54, 57, 58, 65, 66, 71, 74, 77, 78, 85, 90, 100, 100, 114, 115, 118, 119, 119, 127, 134, 136, 138, 143, 146, 148, 149, 152, 161, 172, 175, 177, 189, 189, 190, 191, 197, 201, 208, 210, 212, 214, 214, 215, 221, 224, 225, 227, 234, 237, 246, 247, 248, 250, 266, 283, 298, 306, 322, 418, 419, 475, 491, 493, 494, 496, 500], "ζ = 1/3*": [25, 37, 40, 41, 43, 44, 56, 58, 65, 65, 69, 70, 76, 78, 81, 82, 86, 90, 91, 106, 106, 119, 124, 125, 133, 134, 134, 142, 144, 148, 150, 150, 151, 152, 172, 175, 182, 189, 190, 190, 190, 197, 201, 208, 209, 210, 213, 216, 220, 222, 223, 225, 228, 234, 237, 248, 248, 249, 250, 268, 283, 298, 310, 314, 418, 418, 475, 490, 491, 498, 498, 498], "ζ = 1/2": [25, 27, 38, 38, 48, 51, 57, 60, 62, 64, 67, 72, 74, 77, 77, 83, 86, 89, 98, 105, 117, 119, 120, 121, 126, 137, 139, 141, 143, 148, 148, 152, 152, 153, 172, 175, 182, 189, 190, 190, 190, 197, 200, 209, 209, 210, 212, 215, 218, 222, 223, 224, 228, 234, 237, 248, 248, 249, 250, 268, 283, 298, 309, 317, 418, 418, 475, 487, 495, 496, 498, 499]}, "(0, 0, ζ)": {"ζ = 0": [0, 0, 0, 47, 53, 54, 54, 57, 58, 66, 68, 71, 74, 77, 78, 85, 90, 100, 113, 113, 115, 118, 119, 119, 126, 132, 134, 136, 138, 146, 147, 148, 149, 154, 172, 175, 177, 189, 189, 190, 191, 197, 201, 208, 212, 212, 214, 215, 221, 224, 224, 227, 228, 234, 246, 247, 248, 250, 260, 266, 283, 298, 306, 310, 418, 419, 475, 475, 493, 494, 500, 511], "ζ = 1/4*": [27, 31, 43, 44, 51, 51, 52, 54, 59, 73, 73, 76, 81, 82, 84, 87, 97, 106, 112, 113, 115, 117, 120, 120, 122, 127, 129, 130, 137, 138, 144, 144, 149, 150, 151, 185, 191, 193, 193, 195, 198, 203, 207, 208, 210, 211, 213, 214, 215, 216, 218, 229, 232, 233, 237, 254, 256, 260, 263, 272, 280, 284, 294, 296, 418, 419, 479, 480, 491, 492, 508, 514], "ζ = 1/2": [31, 31, 41, 41, 59, 59, 63, 63, 67, 67, 72, 72, 87, 87, 90, 90, 94, 94, 105, 105, 110, 110, 122, 122, 127, 127, 129, 129, 135, 135, 142, 142, 151, 151, 176, 176, 194, 194, 196, 196, 200, 200, 201, 201, 208, 208, 211, 211, 215, 215, 221, 221, 244, 244, 259, 259, 264, 264, 266, 266, 268, 268, 282, 282, 419, 419, 486, 486, 487, 487, 517, 517]}}, "density_of_states": {"bin_width_cm-1": 40, "percent_of_modes": [3, 15, 13, 16, 10, 18, 10, 4, 0, 0, 3, 1, 8]}, "mean_frequency_cm-1": 192, "mean_frequency_by_element_cm-1": {"Ba": 84, "V": 260, "S": 219}, "debye_temperature_of_the_mean_frequency_K": 369, "widest_gap_cm-1": 96, "branch_groups": [{"branches": 64, "range_cm-1": [0, 322], "kinetic_energy_percent": {"S": 58, "Ba": 28, "V": 14}}, {"branches": 2, "range_cm-1": [418, 419], "kinetic_energy_percent": {"S": 99}}, {"branches": 6, "range_cm-1": [475, 517], "kinetic_energy_percent": {"V": 51, "S": 49}}], "zero_point_energy_meV_per_atom": 35.8, "vibrational_free_energy_meV_per_atom": {"50 K": 35, "100 K": 31, "200 K": 11, "298 K": -18, "600 K": -151, "1000 K": -386}, "vibrational_entropy_J_per_K_mol_atoms": {"50 K": 4.5, "100 K": 12.1, "200 K": 24.6, "298 K": 33.3, "600 K": 49.9, "1000 K": 62.4}, "isochoric_heat_capacity_J_per_K_mol_atoms": {"50 K": 7.4, "100 K": 14.7, "200 K": 20.8, "298 K": 22.8, "600 K": 24.3, "1000 K": 24.7}, "isochoric_specific_heat_at_298_K_J_per_g_K": 0.37, "mean_on_site_force_constant_N_per_m": {"Ba": 72, "V": 273, "S": 112}, "rms_displacement_along_one_axis_at_298_K_Å": {"Ba": 0.122, "V": 0.097, "S": 0.117}, "rms_displacement_along_one_axis_at_0_K_Å": {"Ba": 0.043, "V": 0.044, "S": 0.057}, "rms_displacement_by_axis_at_298_K_Å": {"Ba": {"c": 0.137, "perpendicular to c": 0.114}, "V": {"c": 0.089, "perpendicular to c": 0.101}, "S": {"c": 0.118, "perpendicular to c": 0.117}}}, "ground_state": {"method": "r²SCAN+rVV10", "program": "dft", "energy_above_hull_meV_per_atom": 0, "magnetic_order": "ferromagnetic", "kind_of_order_is_decided_in_this_method": false}, "notes_on_the_results": {"notes": ["For the interpolation, each force constant, apart from the dipoles' part, which is summed by Ewald's method, is shared among its pair's periodic images, with weights that fall as the seventh power of their distance, and the shares are then adjusted to meet Born and Huang's conditions of rotational invariance and zero stress. That leaves the modes at the superlattice's own wavevectors as they were calculated.", "The zone's boundary is listed only where a wave doubles the cell. The softest mode there has 77% of its kinetic energy on Ba and 18% on S. Ba moves furthest.", "The forces are those of its calculated ferromagnetic order at 0 K.", "The dispersion's lines are in the reciprocal axes of the conventional cell, and run from Γ up to the wave that doubles the primitive cell. A point with * is interpolated, which is least sure for the lowest branches, and can make a real mode imaginary, or an imaginary one real. At ζ = 0 the longitudinal modes have their shift for that direction. The moments make some equivalent directions unlike. Each line is only one of those, and its indices don't say which.", "The remaining notes are on the crystal's structure and ground state.", "The magnetic order is undecided, since the lowest states are too close to rank with confidence.", "A distortion to a lower symmetry shifts atoms by up to 0.02 Å, which is averaged out in the structure that is given.", "Calculated moments can open a gap as narrow as this crystal's in one that is really a metal, as r²SCAN's do in TaSe₂, though a real gap may also be wider."]}, "run_times": {"this_property": ["r²SCAN+rVV10 single point, 325 runs (spin-polarised): from 91 s (24 atoms, 96 k-points) to 11 min (48 atoms, 48 k-points) on 16 vCPUs, summing to 25 h.", "PBEsol+U single point, 5 runs (24 atoms, spin-polarised): from 21 s (12 k-points, light settings) to 59 s (16 k-points) on 4 vCPUs (AMD EPYC), summing to 3.1 min.", "PBEsol+U single point, 2 runs (24 atoms, spin-polarised): 18 s (16 k-points) and 83 s (96 k-points) on 16 vCPUs (AMD EPYC).", "PBEsol+U search for the lowest filling of the orbitals, 3 runs (24 atoms, spin-polarised, light settings): from 36 s (8 k-points) to 8.6 min (9 k-points) on 4 vCPUs (AMD EPYC), summing to 15 min.", "PBEsol+U relaxation, 3 runs (24 atoms, spin-polarised): from 32 s (36 k-points, 2 steps) to 88 s (80 k-points, 2 steps) on 16 vCPUs (AMD EPYC), summing to 3.4 min.", "PBEsol+U single point with band energies, 2 runs (24 atoms, 80 k-points, spin-polarised): 70 s (bands at 25 k-points) and 2.0 min (bands at 147 k-points) on 16 vCPUs (AMD EPYC).", "PBEsol+U DFPT permittivity and Born charges with their ground state (24 atoms, 48 k-points, 432-point k-mesh for the field's response in a reduced basis, spin-polarised): 19 min on 32 vCPUs (Intel Xeon).", "phonopy, phonon spectrum and thermal properties from given force constants (24 atoms): 10 s on 4 vCPUs (Intel Xeon).", "phonopy, phonon spectrum and thermal properties from given force constants (24 atoms): 32 s on 1 vCPU (Intel Xeon).", "phonopy, phonon density of states from given force constants (24 atoms): 7 s on 1 vCPU (Intel Xeon).", "phonopy, phonon dispersion from given force constants (24 atoms): 1 s on 1 vCPU (Intel Xeon).", "Together these used 406 vCPU-hours."]}}